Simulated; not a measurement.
{"formula": "RaTcH9", "space_group": "P6_3/mmc", "property": "effective masses", "method": {"name": "r²SCAN without spin–orbit coupling or phonons, as the bare bands' conductivity masses, averaged over each edge's carriers at 300 K", "program": "The DFT code and BoltzTraP2 26.3.1", "known_error": "In our tests against HSE06 with spin–orbit coupling, r²SCAN's mean masses were 8% off for the electrons of 12 semiconductors and 13% off for the holes of nine, which were mostly too light."}, "notes": ["A carrier's mass is the harmonic mean over directions.", "The distance to the next band is the least at one k-point, among the states within 0.1 eV of the edge.", "Spin–orbit coupling on its heavy atoms can change the masses markedly.", "Spin–orbit coupling splits a degenerate valence top, and can make the holes' density-of-states mass lighter.", "The remaining notes are on the crystal's structure and ground state.", "Nearly all the compounds of Ra from which the hull is built are copies of like elements' compounds, so a missing competing phase is likelier than usual.", "The gap in r²SCAN is typically 20 to 30% too narrow, by our tests."], "structure": {"cell": {"a": 5.325, "c": 9.906}, "sites": [["Ra", "2a", 0, 0, 0], ["Tc", "2c", "1/3", "2/3", 0.25], ["H", "6h", 0.1555, 0.311, 0.25], ["H", "12k", 0.4632, 0.9264, 0.1308]], "relaxed_in": "r²SCAN", "starting_structure": "a guess, made by putting other elements into another crystal's structure, with its cell estimated from like compounds, by learned potentials and a fit to DFT's volumes"}, "values": {"electron_mass_mₑ": 1.2, "electron_masses_by_direction_mₑ": {"in the ab plane": 2.2, "along c": 0.67}, "electron_density_of_states_mass_mₑ": 1.4, "effective_density_of_conduction_states_at_300_K_per_cm3": 4.2e+19, "conduction_bottom_at": "Γ", "distance_to_the_next_conduction_band_eV": 1.01, "hole_mass_mₑ": 1.4, "hole_masses_by_direction_mₑ": {"in the ab plane": 1.6, "along c": 1.1}, "hole_density_of_states_mass_mₑ": 2.1, "effective_density_of_valence_states_at_300_K_per_cm3": 7.5e+19, "valence_top_at": "Γ", "distance_to_the_next_valence_band_eV": 0.0}, "ground_state": {"method": "r²SCAN", "program": "dft", "energy_above_hull_meV_per_atom": 0, "magnetic_order": "none"}, "notes_on_the_results": {"notes": ["Two bands meet at the valence top, to within 5 meV."]}, "run_times": {"this_property": ["r²SCAN single point with band energies (22 atoms, 75 k-points, bands at 30 k-points): 6 s on 4 vCPUs (AMD EPYC).", "r²SCAN single point with band energies, 4 runs (22 atoms, 75 k-points): from 5 s (bands at 62 k-points) to 29 s (bands at 320 k-points) on 16 vCPUs, summing to 51 s.", "BoltzTraP2, band interpolation and Boltzmann transport (22 atoms, 5 bands, 163 irreducible k-points): 5 s on 4 vCPUs (Intel Xeon).", "Together these used 14 vCPU-minutes."]}}